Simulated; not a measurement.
{"material": "P4/nmm ZrSiSe(001) on Pnma Cs₂S(100)", "family": "metals on semiconductors and insulators", "design": {"substrate": "Cs2S", "film": "ZrSiSe", "fit": 1}, "method": "One abrupt interface between two stoichiometric slabs in vacuum, at 0 K, with the film strained to the substrate. Indices are on the axes of each space group's standard setting. Each crystal was relaxed beforehand in r²SCAN+rVV10 in VASP. The learned potential PET-MAD ranked its faces and endings, and with D3 chose the arrangement, and but for magnetic metals and some other magnets set the film's thinning and inner displacements and each slab's far face, which DFT holds as they are. r²SCAN+rVV10 in our DFT code (PAW, 480 eV, dipole correction) relaxed up to 6 Å on each side of the interface, and the same atoms of each slab alone, for up to three pairs of endings. The values are those of the pair with the highest work of separation less the cost of its two cuts, which is the potential's less what the bare slabs gain in DFT. Band edges are those of the unstrained bulk crystals in HSE06, plus any spin–orbit shift from r²SCAN in VASP, lined up by the atoms' potentials in each slab's middle, and followed to the interface along any field there.", "check_against_measurements": {"summary": "The barriers were compared with published measurements on 249 pairs, whatever face was measured and with a pair's two barriers related by its measured gap, and were 0.45 eV off for electrons and 0.53 for holes (root mean square), with the largest misses on wide gaps. Their differences between two substrates under one metal beat predicting none, though for electrons only narrowly without the gaps of over 5 eV, but those between two metals on one substrate didn't: they were 0.44 eV off against 0.38, though 70% of those measured at 0.2 eV or more had the right sign. The works were compared with those of 62 pairs, mostly from liquid drops on ceramics or glass and then raised by 28% (the median by which the solid metals' calculated surface energies exceed their liquids' measured surface tensions), and were 0.76 J/m² too high on average, most of all on nitrides, SiC and diamond, and their differences were worse than predicting none (1.04 against 0.54 J/m²). The dipole is unchecked. Where two metals' barriers were calculated to differ by 0.65 eV or more, the measured difference was typically a third of that, so a ranking of metals is the calculation's, and may not hold in real contacts. The 25 electron barriers that were calculated at 0.6 eV or less, with 1.5 eV or more for holes, were 0.5 eV too low on average. About a fifth of the library was added after this comparison: most of its magnets, ordered alloys and semimetals, every crystal of over 24 atoms, and those with Pr, Nd or a noble gas. Eleven electron barriers with those metals, seven of them Cr's, were then 0.77 eV off, or 0.43 without Cr on BN, which was 2.2 eV too low. Three more were stopped unfinished.", "properties": {"electron barrier": {"bar": "missed, with an error in a change of substrate of 0.63 eV, against a bar of 0.40 and 1.31 for predicting no change", "least_change_taken_as_resolved": "0.65 eV"}, "hole barrier": {"bar": "missed, with an error in a change of substrate of 0.80 eV, against a bar of 0.40 and 1.71 for predicting no change", "least_change_taken_as_resolved": "0.8 eV"}}, "failed": {"a barrier's change between two metals on one substrate": "an error of 0.44 eV, against a bar of 0.40 and 0.38 for predicting no change", "work of separation": "an error in a change of 1.04 J/m², against a bar of 0.45 and 0.54 for predicting no change"}}, "known_limit": "Against measurements of liquid metals on crystals with a gap, this method's works of separation did worse than predicting no change. They are those of ideal, clean faces, and can be many times the measured ones, above all on diamond, SiC and nitrides.", "warnings": ["Nothing tests how far the two crystals would react in time, or whether this interface could be grown. Other faces, endings or oxygen contents can give very different values."], "caution": "Some of these results are doubtful; see the notes after them.", "substrate": {"formula": "Cs2S", "space_group": "Pnma", "lattice_lengths_A": [8.469, 5.354, 10.415], "face": "(100)", "cells_in_the_ending": 1, "outer_planes_before_relaxing": "Cs, Cs at 1.5 Å, S₂ at 2.3 Å", "on_the_relaxed_bare_face": "each element's outermost atom lies at a depth of 0.0 Å for Cs and 1.7 Å for S", "hse06_gap_eV": 3.22, "r2scan_rvv10_gap_without_spin_orbit_coupling_eV": 2.75, "spin_orbit_coupling_included": true, "bare_ionisation_energy_eV": 2.38, "bare_electron_affinity_eV": -0.84}, "film": {"formula": "ZrSiSe", "space_group": "P4/nmm", "lattice_lengths_A": [3.61, 3.61, 8.538], "face": "(001)", "cells_in_the_ending": 1, "outer_planes_before_relaxing": "Se, Zr at 1.0 Å", "on_the_relaxed_bare_face": "each element's outermost atom lies at a depth of 0.0 Å for Se, 1.1 Å for Zr and 3.2 Å for Si", "note": "The lattice lengths are the unstrained crystal's, and the bare levels the strained film's.", "bare_work_function_eV": 4.97}, "fit": "4 cells of ZrSiSe(001) on 1 of Cs₂S(100), with [110] along [010], in 55.8 Å² and 78 atoms; the film is strained by +4.9% and +2.0% in the plane and −3.5% along its normal", "values": {"electron_barrier_eV": 2.81, "hole_barrier_eV": 0.41, "work_of_separation_J_per_m2": 0.38, "shortest_distance_across_A": 3.82, "interface_dipole_eV": 3.0}, "standard_errors": {"work_of_separation_J_per_m2": 0.02, "electron_barrier_eV": 0.2, "hole_barrier_eV": 0.2, "interface_dipole_eV": 0.33, "shortest_distance_across_A": 0.03}, "definitions": {"electron_barrier_eV": "The substrate's conduction edge less the Fermi level.", "hole_barrier_eV": "The Fermi level less the substrate's valence edge.", "work_of_separation_J_per_m2": "The energy to part the interface into two relaxed slabs, with the film still strained.", "shortest_distance_across_A": "The shortest distance between an atom of the substrate and one of the film.", "interface_dipole_eV": "How far joining raises the film's levels against the substrate's, from where a common vacuum level puts them.", "standard_errors": "Rough allowances for tied endings, a field in a slab, charge in r²SCAN's bands or a semimetal's gap on the k-mesh. They aren't statistical, and leave out the method's own error."}, "search": ["the learned potential PET-MAD, with D3's dispersion, relaxed 32 placings of 2 pairs of endings, and has a work of separation of 0.56 J/m² for this one", "Cs₂S ends, before relaxing and in one cell of its face, in Cs, Cs at 1.5 Å, S₂ at 2.3 Å", "ZrSiSe ends, before relaxing and in one cell of its face, in Se, Zr at 1.0 Å"], "other_endings": ["in the same DFT with Cs₂S ending in Cs, Cs at 1.0 Å, S₂ at 1.9 Å, Cs at 2.8 Å, which ranks 0.01 J/m² behind: electron barrier 2.79 eV, hole barrier 0.43 eV, dipole +2.46 eV and work of separation 0.35 J/m², with a bare ionisation energy of 2.94 eV for Cs₂S and Se–Cs nearest across (its joined cell's furthest atom, of Cs, moved 0.81 Å; less sure, for charge in r²SCAN's own bands)", "another pair of endings ties with the first, in this ranking or in the potential's alone, so its values could have come first"], "bonding": "shortest distance across 3.82 Å (Se–Cs, the film's atom first); contacts within 1.17 times their covalent radii and 0.7 Å of both atoms' shortest: Se–Cs 14.3 per nm² at 3.82–4.13 Å, Zr–Cs 3.6 per nm² at 4.05–4.17 Å", "structure": {"cell_A": [[5.354, 0.0, 0.0], [0.0, 10.415, 0.0], [0.0, 0.0, 51.84]], "symbols": "Cs Cs S S Cs Cs Cs Cs S S Cs Cs Cs Cs S S Cs Cs Cs Cs S S Cs Cs Cs Cs S S Cs Cs Se Zr Si Si Zr Se Se Zr Si Si Zr Se Se Zr Si Si Zr Se Se Zr Si Si Zr Se Se Zr Si Si Zr Se Se Zr Si Si Zr Se Se Zr Si Si Zr Se Se Zr Si Si Zr Se", "substrate_atoms": 30, "positions_from_the_learned_potential_A": [[4.02, 3.32, 6.7], [1.34, 0.14, 7.57], [1.34, 3.79, 8.58], [4.01, 9.39, 9.05], [4.02, 6.1, 9.5], [4.02, 1.87, 10.69], [1.34, 8.6, 11.22], [1.34, 4.42, 12.07], [1.34, 1.16, 12.96], [4.02, 6.37, 13.09], [4.02, 9.66, 13.88], [4.02, 3.38, 14.92], [1.34, 7.03, 15.36], [1.34, 0.76, 16.39], [1.34, 4.05, 17.19], [4.02, 9.26, 17.32], [4.02, 5.97, 18.12], [4.02, 1.82, 19.15], [1.34, 8.59, 19.59], [1.34, 4.45, 20.63], [1.34, 1.16, 21.42], [4.02, 6.37, 21.56], [4.02, 9.69, 22.6], [4.02, 3.38, 23.5], [1.34, 7.05, 23.89], [1.34, 0.81, 25.9], [1.35, 4.2, 25.61], [4.02, 8.92, 25.88], [4.04, 4.81, 27.49], [1.35, 7.78, 27.63], [4.02, 10.25, 45.14], [4.03, 7.65, 44.08], [2.69, 8.95, 41.95], [0.01, 8.95, 41.96], [4.03, 10.25, 39.83], [4.02, 7.65, 38.86], [4.03, 10.25, 36.82], [4.03, 7.65, 35.85], [2.69, 8.95, 33.72], [0.0, 8.95, 33.72], [4.03, 10.25, 31.59], [4.02, 7.64, 30.52], [4.02, 5.05, 45.14], [4.03, 2.44, 44.08], [2.69, 3.74, 41.95], [0.01, 3.74, 41.96], [4.03, 5.04, 39.83], [4.02, 2.44, 38.86], [4.03, 5.04, 36.82], [4.03, 2.44, 35.85], [2.68, 3.74, 33.72], [0.01, 3.74, 33.73], [4.03, 5.05, 31.62], [4.02, 2.45, 30.54], [1.35, 2.44, 45.14], [1.35, 10.25, 44.08], [0.01, 1.14, 41.95], [2.68, 1.14, 41.96], [1.35, 2.44, 39.83], [1.35, 10.25, 38.86], [1.35, 2.44, 36.82], [1.35, 10.25, 35.85], [0.01, 1.14, 33.72], [2.69, 1.14, 33.72], [1.35, 2.44, 31.6], [1.34, 10.25, 30.51], [1.35, 7.65, 45.14], [1.35, 5.05, 44.08], [0.01, 6.35, 41.95], [2.68, 6.35, 41.96], [1.35, 7.65, 39.83], [1.35, 5.04, 38.86], [1.35, 7.65, 36.82], [1.35, 5.04, 35.85], [0.01, 6.35, 33.73], [2.69, 6.35, 33.73], [1.35, 7.65, 31.63], [1.35, 5.06, 30.52]], "relaxed_positions_A": [[4.02, 3.32, 6.7], [1.34, 0.14, 7.57], [1.34, 3.79, 8.58], [4.01, 9.39, 9.05], [4.02, 6.1, 9.5], [4.02, 1.87, 10.69], [1.34, 8.6, 11.22], [1.34, 4.42, 12.07], [1.34, 1.16, 12.96], [4.02, 6.37, 13.09], [4.02, 9.66, 13.88], [4.02, 3.38, 14.92], [1.34, 7.03, 15.36], [1.34, 0.76, 16.39], [1.34, 4.05, 17.19], [4.02, 9.26, 17.32], [4.02, 5.97, 18.12], [4.02, 1.82, 19.15], [1.34, 8.59, 19.59], [1.34, 4.45, 20.63], [1.34, 1.16, 21.42], [4.02, 6.37, 21.56], [4.02, 9.71, 22.53], [4.02, 3.4, 23.47], [1.34, 7.05, 23.83], [1.34, 0.82, 25.86], [1.34, 4.21, 25.61], [4.02, 8.9, 25.84], [4.02, 4.8, 27.47], [1.34, 7.74, 27.58], [4.02, 10.25, 45.14], [4.02, 7.65, 44.08], [2.69, 8.95, 41.95], [0.01, 8.94, 41.95], [4.03, 10.25, 39.82], [4.02, 7.64, 38.86], [4.02, 10.25, 36.82], [4.03, 7.64, 35.85], [2.7, 8.95, 33.71], [-0.0, 8.95, 33.71], [4.02, 10.24, 31.59], [4.02, 7.62, 30.48], [4.02, 5.04, 45.14], [4.02, 2.44, 44.08], [2.69, 3.74, 41.95], [0.01, 3.74, 41.95], [4.03, 5.04, 39.82], [4.02, 2.43, 38.86], [4.02, 5.04, 36.82], [4.03, 2.43, 35.85], [2.68, 3.74, 33.71], [0.02, 3.74, 33.71], [4.02, 5.04, 31.62], [4.02, 2.44, 30.48], [1.35, 2.44, 45.14], [1.35, 10.25, 44.08], [0.01, 1.14, 41.95], [2.68, 1.13, 41.95], [1.35, 2.43, 39.82], [1.35, 10.25, 38.86], [1.35, 2.43, 36.82], [1.35, 10.25, 35.85], [0.01, 1.13, 33.7], [2.69, 1.13, 33.7], [1.35, 2.44, 31.59], [1.35, 10.24, 30.48], [1.35, 7.64, 45.14], [1.35, 5.04, 44.08], [0.01, 6.34, 41.95], [2.68, 6.34, 41.95], [1.35, 7.64, 39.82], [1.35, 5.04, 38.86], [1.35, 7.64, 36.82], [1.35, 5.04, 35.85], [0.01, 6.34, 33.72], [2.69, 6.34, 33.72], [1.35, 7.64, 31.63], [1.35, 5.05, 30.48]], "largest_force_eV_per_A": 0.017}, "notes_on_the_results": {"warnings": ["Alone, the slab of Cs₂S has states deep in its gap, as a face that isn't fully reconstructed does. Its bare levels, the dipole and the work may therefore be far from a real surface's, and so may the line-up where the crystals hardly bond.", "The Fermi level has reached r²SCAN's own valence band, whose carriers hold it back, so the barriers are less sure. The edges are read just behind the relaxed atoms.", "ZrSiSe has few states at its Fermi level, which its faces, strain or doping can therefore move, and it's calculated without spin–orbit coupling.", "The joined cell has rearranged, moving an atom of Cs in Cs₂S by 1.5 Å, and another search could end elsewhere."]}, "run_times": ["structure search with the learned potential PET-MAD and D3 (78 atoms): 215 s on 16 vCPUs (AMD EPYC).", "r²SCAN+rVV10 potentials and edges of a bulk crystal in our DFT code (12 atoms): 11 s on 16 vCPUs (AMD EPYC).", "HSE06 band edges of a bulk crystal in our DFT code (12 atoms): 7 s on 16 vCPUs (AMD EPYC).", "r²SCAN+rVV10 relaxation of a slab in our DFT code, 5 runs (30 to 78 atoms): 27 to 718 s each on 16 vCPUs (AMD EPYC, Intel Xeon).", "r²SCAN+rVV10 single point of a slab in our DFT code, 2 runs (78 atoms): 393 to 448 s each on 60 vCPUs (Intel Xeon).", "r²SCAN+rVV10 single point of a slab in our DFT code, 3 runs (30 to 48 atoms): 100 to 115 s each on 16 vCPUs (AMD EPYC, Intel Xeon)."]}